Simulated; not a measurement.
{"material": "Fm-3m Co₂FeAl(100) on I4mm BaSrTi₂O₆(110) [perovskite (100)]", "family": "metals on semiconductors and insulators", "design": {"substrate": "BaSrTi2O6", "film": "Co2FeAl", "fit": 1}, "method": "One abrupt interface between two stoichiometric slabs in vacuum, at 0 K, with the film strained to the substrate. Indices are on the axes of each space group's standard setting. Each crystal was relaxed beforehand in r²SCAN+rVV10 in VASP. The learned potential PET-MAD ranked its faces and endings, and with D3 chose the arrangement, and but for magnetic metals and some other magnets set the film's thinning and inner displacements and each slab's far face, which DFT holds as they are. r²SCAN+rVV10 in our DFT code (PAW, 480 eV, dipole correction) relaxed up to 6 Å on each side of the interface, and the same atoms of each slab alone, for up to three pairs of endings. The values are those of the pair with the highest work of separation less the cost of its two cuts, which is the potential's less what the bare slabs gain in DFT. Band edges are those of the unstrained bulk crystals in HSE06, plus any spin–orbit shift from r²SCAN in VASP, lined up by the atoms' potentials in each slab's middle, and followed to the interface along any field there.", "check_against_measurements": {"summary": "The barriers were compared with published measurements on 249 pairs, whatever face was measured and with a pair's two barriers related by its measured gap, and were 0.45 eV off for electrons and 0.53 for holes (root mean square), with the largest misses on wide gaps. Their differences between two substrates under one metal beat predicting none, though for electrons only narrowly without the gaps of over 5 eV, but those between two metals on one substrate didn't: they were 0.44 eV off against 0.38, though 70% of those measured at 0.2 eV or more had the right sign. The works were compared with those of 62 pairs, mostly from liquid drops on ceramics or glass and then raised by 28% (the median by which the solid metals' calculated surface energies exceed their liquids' measured surface tensions), and were 0.76 J/m² too high on average, most of all on nitrides, SiC and diamond, and their differences were worse than predicting none (1.04 against 0.54 J/m²). The dipole is unchecked. Where two metals' barriers were calculated to differ by 0.65 eV or more, the measured difference was typically a third of that, so a ranking of metals is the calculation's, and may not hold in real contacts. The 25 electron barriers that were calculated at 0.6 eV or less, with 1.5 eV or more for holes, were 0.5 eV too low on average. About a fifth of the library was added after this comparison: most of its magnets, ordered alloys and semimetals, every crystal of over 24 atoms, and those with Pr, Nd or a noble gas. Eleven electron barriers with those metals, seven of them Cr's, were then 0.77 eV off, or 0.43 without Cr on BN, which was 2.2 eV too low. Three more were stopped unfinished.", "properties": {"electron barrier": {"bar": "missed, with an error in a change of substrate of 0.63 eV, against a bar of 0.40 and 1.31 for predicting no change", "least_change_taken_as_resolved": "0.65 eV"}, "hole barrier": {"bar": "missed, with an error in a change of substrate of 0.80 eV, against a bar of 0.40 and 1.71 for predicting no change", "least_change_taken_as_resolved": "0.8 eV"}}, "failed": {"a barrier's change between two metals on one substrate": "an error of 0.44 eV, against a bar of 0.40 and 0.38 for predicting no change", "work of separation": "an error in a change of 1.04 J/m², against a bar of 0.45 and 0.54 for predicting no change"}}, "known_limit": "Against measurements of liquid metals on crystals with a gap, this method's works of separation did worse than predicting no change. They are those of ideal, clean faces, and can be many times the measured ones, above all on diamond, SiC and nitrides. Our DFT code often warns that a k-mesh, which is shifted off Γ, lacks the crystal's symmetry. For 107 bulk crystals with that warning, the HSE06 gaps were within 0.1 eV of VASP's. Its effect on the slabs is untested.", "warnings": ["BaSrTi₂O₆ is a small ordered cell, which stands for a crystal whose mixed atoms are usually disordered. Its gap and band edges may differ from a random one's by a few tenths of an eV.", "Nothing tests how far the two crystals would react in time, or whether this interface could be grown. Other faces, endings or oxygen contents can give very different values."], "substrate": {"formula": "BaSrTi2O6", "space_group": "I4mm", "lattice_lengths_A": [5.577, 5.577, 7.928], "face": "(110)", "cells_in_the_ending": 1, "outer_planes_before_relaxing": "Ti₂O₄, BaSrO₂ at 2.0 Å", "on_the_relaxed_bare_face": "each element's outermost atom lies at a depth of 0.0 Å for O, 0.1 Å for Ti, 1.8 Å for Sr and 1.9 Å for Ba", "hse06_gap_eV": 3.31, "r2scan_rvv10_gap_without_spin_orbit_coupling_eV": 2.23, "spin_orbit_coupling_included": true, "bare_ionisation_energy_eV": 7.31, "bare_electron_affinity_eV": 4.01}, "film": {"formula": "Co2FeAl", "space_group": "Fm-3m", "lattice_lengths_A": [5.644, 5.644, 5.644], "face": "(100)", "cells_in_the_ending": 1, "outer_planes_before_relaxing": "Co₂, FeAl at 1.4 Å, Co₂ at 2.8 Å", "on_the_relaxed_bare_face": "each element's outermost atom lies at a depth of 0.0 Å for Co, 1.5 Å for Al and 1.6 Å for Fe", "note": "The lattice lengths are the unstrained crystal's, and the bare levels the strained film's.", "bare_work_function_eV": 4.21}, "fit": "2 cells of Co₂FeAl(100) on 1 of BaSrTi₂O₆(110), with [010] along [1-11], in 31.3 Å² and 90 atoms; the film is strained by −0.7% and −1.2% in the plane and +1.0% along its normal", "values": {"electron_barrier_eV": 0.59, "hole_barrier_eV": 2.71, "work_of_separation_J_per_m2": 3.04, "shortest_distance_across_A": 1.87, "interface_dipole_eV": -0.39}, "standard_errors": {}, "definitions": {"electron_barrier_eV": "The substrate's conduction edge less the Fermi level.", "hole_barrier_eV": "The Fermi level less the substrate's valence edge.", "work_of_separation_J_per_m2": "The energy to part the interface into two relaxed slabs, with the film still strained.", "shortest_distance_across_A": "The shortest distance between an atom of the substrate and one of the film.", "interface_dipole_eV": "How far joining raises the film's levels against the substrate's, from where a common vacuum level puts them."}, "search": ["the learned potential PET-MAD, with D3's dispersion, relaxed 32 placings of 4 pairs of endings, and has a work of separation of 2.80 J/m² for this one", "BaSrTi₂O₆ ends, before relaxing and in one cell of its face, in Ti₂O₄, BaSrO₂ at 2.0 Å", "Co₂FeAl ends, before relaxing and in one cell of its face, in Co₂, FeAl at 1.4 Å, Co₂ at 2.8 Å", "BaSrTi₂O₆'s indices are on its ordered cell's axes, and its (110) is the (100) face of its parent perovskite", "the potential has no spin, and was given Ni in place of Co and Cr in place of Fe", "in the search, ferromagnetic Co₂FeAl kept its bulk's structure throughout"], "other_endings": ["in the same DFT with Co₂FeAl ending in FeAl, Co₂ at 1.4 Å, FeAl at 2.8 Å, which ranks 0.21 J/m² behind: electron barrier 0.24 eV, hole barrier 3.07 eV, dipole −0.20 eV and work of separation 2.81 J/m², with a bare work function of 4.04 eV for Co₂FeAl and Al–O nearest across (its joined cell's furthest atom, of O, moved 0.11 Å; less sure, for charge in r²SCAN's own bands)"], "bonding": "shortest distance across 1.87 Å (Co–O, the film's atom first); contacts within 1.17 times their covalent radii and 0.7 Å of both atoms' shortest: Co–O 12.8 per nm² at 1.87–1.88 Å, Al–Ti 6.4 per nm² at 3.27 Å", "structure": {"cell_A": [[5.592, 0.0, 0.0], [-0.029, 5.591, 0.0], [0.0, 0.0, 46.08]], "symbols": "Ba Sr O O O Ti Ti O O O Ba Sr O O O Ti Ti O O O Ba Sr O O O Ti Ti O O O Ba Sr O O O Ti Ti O O O Ba Sr O O O Ti Ti O O O Fe Al Co Co Fe Al Co Co Fe Al Co Co Fe Al Co Co Fe Al Co Co Fe Al Co Co Fe Al Co Co Fe Al Co Co Fe Al Co Co Fe Al Co Co", "substrate_atoms": 50, "positions_from_the_learned_potential_A": [[2.77, 2.82, 6.85], [0.0, 0.01, 7.13], [2.72, 0.03, 6.86], [5.54, 2.87, 6.86], [1.34, 4.23, 8.8], [2.79, 0.01, 8.76], [-0.01, 2.8, 8.76], [4.12, 4.24, 8.78], [1.35, 1.45, 8.78], [4.15, 1.43, 8.77], [5.57, 0.02, 10.81], [2.78, 2.81, 10.81], [5.51, 2.84, 10.79], [2.75, 0.06, 10.79], [4.13, 1.45, 12.74], [-0.01, 2.79, 12.74], [2.77, 5.59, 12.74], [1.33, 1.46, 12.74], [4.11, 4.25, 12.74], [1.32, 4.25, 12.75], [2.76, 2.82, 14.71], [5.58, 0.01, 14.71], [2.74, 0.05, 14.71], [5.53, 2.85, 14.71], [1.32, 4.25, 16.68], [2.77, 5.59, 16.69], [-0.01, 2.79, 16.69], [4.11, 4.25, 16.69], [1.33, 1.46, 16.69], [4.13, 1.45, 16.69], [5.57, 0.02, 18.66], [2.77, 2.8, 18.66], [5.52, 2.84, 18.66], [2.75, 0.06, 18.66], [4.14, 1.45, 20.63], [5.57, 2.8, 20.59], [2.79, 0.0, 20.59], [1.33, 1.46, 20.63], [4.11, 4.25, 20.63], [1.32, 4.25, 20.64], [2.75, 2.83, 22.58], [5.56, 0.04, 22.6], [2.75, 0.04, 22.6], [5.53, 2.84, 22.6], [1.32, 4.25, 24.52], [2.75, 0.04, 24.52], [5.53, 2.84, 24.52], [4.15, 4.25, 24.52], [1.33, 1.42, 24.52], [4.16, 1.42, 24.52], [2.74, 2.84, 39.23], [2.76, 0.04, 39.23], [4.13, 4.24, 37.81], [1.34, 4.24, 37.81], [2.76, 0.04, 36.38], [2.74, 2.84, 36.38], [1.34, 4.24, 34.96], [4.13, 4.24, 34.96], [2.74, 2.84, 33.53], [2.76, 0.04, 33.53], [4.13, 4.24, 32.1], [1.34, 4.24, 32.1], [2.76, 0.04, 30.68], [2.74, 2.84, 30.68], [1.34, 4.24, 29.25], [4.13, 4.24, 29.25], [2.74, 2.84, 27.83], [2.76, 0.04, 27.83], [4.13, 4.24, 26.4], [1.34, 4.24, 26.4], [5.55, 0.04, 39.23], [5.54, 2.84, 39.23], [1.35, 1.44, 37.81], [4.15, 1.44, 37.81], [5.54, 2.84, 36.38], [5.55, 0.04, 36.38], [4.15, 1.44, 34.96], [1.35, 1.44, 34.96], [5.55, 0.04, 33.53], [5.54, 2.84, 33.53], [1.35, 1.44, 32.1], [4.15, 1.44, 32.1], [5.54, 2.84, 30.68], [5.55, 0.04, 30.68], [4.15, 1.44, 29.25], [1.35, 1.44, 29.25], [5.55, 0.04, 27.83], [5.54, 2.84, 27.83], [1.35, 1.44, 26.4], [4.15, 1.44, 26.4]], "relaxed_positions_A": [[2.77, 2.82, 6.85], [0.0, 0.01, 7.13], [2.72, 0.03, 6.86], [5.54, 2.87, 6.86], [1.34, 4.23, 8.8], [2.79, 0.01, 8.76], [-0.01, 2.8, 8.76], [4.12, 4.24, 8.78], [1.35, 1.45, 8.78], [4.15, 1.43, 8.77], [5.57, 0.02, 10.81], [2.78, 2.81, 10.81], [5.51, 2.84, 10.79], [2.75, 0.06, 10.79], [4.13, 1.45, 12.74], [-0.01, 2.79, 12.74], [2.77, 5.59, 12.74], [1.33, 1.46, 12.74], [4.11, 4.25, 12.74], [1.32, 4.25, 12.75], [2.76, 2.82, 14.71], [5.58, 0.01, 14.71], [2.74, 0.05, 14.71], [5.53, 2.85, 14.71], [1.32, 4.25, 16.68], [2.77, 5.59, 16.69], [-0.01, 2.79, 16.69], [4.11, 4.25, 16.69], [1.33, 1.46, 16.69], [4.13, 1.45, 16.69], [5.57, 0.02, 18.66], [2.77, 2.8, 18.66], [5.52, 2.84, 18.66], [2.75, 0.06, 18.66], [4.13, 1.45, 20.62], [5.58, 2.79, 20.63], [2.79, -0.0, 20.63], [1.33, 1.46, 20.63], [4.11, 4.25, 20.63], [1.32, 4.25, 20.63], [2.75, 2.83, 22.59], [5.56, 0.03, 22.6], [2.75, 0.05, 22.59], [5.53, 2.84, 22.59], [1.32, 4.25, 24.53], [2.76, 0.04, 24.55], [5.54, 2.84, 24.55], [4.15, 4.25, 24.53], [1.33, 1.42, 24.53], [4.16, 1.42, 24.53], [2.74, 2.84, 39.2], [2.76, 0.04, 39.2], [4.13, 4.23, 37.78], [1.34, 4.23, 37.78], [2.76, 0.04, 36.35], [2.74, 2.84, 36.35], [1.34, 4.23, 34.93], [4.13, 4.23, 34.93], [2.74, 2.84, 33.5], [2.76, 0.04, 33.5], [4.13, 4.23, 32.08], [1.34, 4.23, 32.08], [2.76, 0.04, 30.66], [2.74, 2.84, 30.66], [1.34, 4.23, 29.23], [4.13, 4.23, 29.23], [2.74, 2.84, 27.82], [2.76, 0.04, 27.82], [4.13, 4.23, 26.4], [1.34, 4.23, 26.41], [5.55, 0.04, 39.2], [5.54, 2.84, 39.2], [1.35, 1.44, 37.78], [4.15, 1.44, 37.78], [5.54, 2.84, 36.35], [5.55, 0.04, 36.35], [4.15, 1.44, 34.93], [1.35, 1.44, 34.93], [5.55, 0.04, 33.5], [5.54, 2.84, 33.5], [1.35, 1.44, 32.08], [4.15, 1.44, 32.08], [5.54, 2.84, 30.66], [5.55, 0.04, 30.66], [4.15, 1.44, 29.23], [1.35, 1.44, 29.23], [5.55, 0.04, 27.82], [5.54, 2.84, 27.82], [1.35, 1.44, 26.4], [4.15, 1.44, 26.41]], "largest_force_eV_per_A": 0.04}, "run_times": ["structure search with the learned potential PET-MAD and D3 (90 atoms): 207 s on 16 vCPUs (AMD EPYC).", "r²SCAN+rVV10 potentials and edges of a bulk crystal in our DFT code (10 atoms): 10 s on 16 vCPUs (AMD EPYC).", "HSE06 band edges of a bulk crystal in our DFT code (10 atoms): 11 s on 16 vCPUs (AMD EPYC).", "r²SCAN+rVV10 relaxation of a slab in our DFT code, 5 runs (40 to 90 atoms): 59 to 1,190 s each on 16 vCPUs (AMD EPYC, Intel Xeon).", "r²SCAN+rVV10 single point of a slab in our DFT code, 5 runs (40 to 90 atoms): 42 to 934 s each on 16 vCPUs (AMD EPYC, Intel Xeon)."]}